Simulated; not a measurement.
{"material": "Cm AlGa₃N₄(010) [wurtzite (11-20)] on R-3m Bi₂GeTe₄(0001)", "family": "junctions of semiconductors and insulators", "design": {"substrate": "Bi2GeTe4", "film": "AlGa3N4", "fit": 1}, "method": "One abrupt interface between two stoichiometric slabs in vacuum, at 0 K, with the film strained to the substrate. Indices are on the axes of each space group's standard setting. Each crystal was relaxed beforehand in r²SCAN+rVV10 in VASP. The learned potential PET-MAD ranked its faces and endings, and with D3 chose the arrangement, and but for magnetic metals and some other magnets set the film's thinning and inner displacements and each slab's far face, which DFT holds as they are. r²SCAN+rVV10 in our DFT code (PAW, 480 eV, dipole correction) relaxed up to 6 Å on each side of the interface, and the same atoms of each slab alone, for up to three pairs of endings. The values are those of the pair with the highest work of separation less the cost of its two cuts, which is the potential's less what the bare slabs gain in DFT. Band edges are those of the unstrained bulk crystals in HSE06, plus any spin–orbit shift, lined up by the atoms' potentials in each slab's middle, and followed to the interface along any field there. The spin–orbit shifts of Bi₂GeTe₄ are HSE06's own, on that build. They're how far the whole zone's edges move, against the mean potential, when the coupling is turned on. The spin–orbit shifts of AlGa₃N₄ are from r²SCAN in VASP.", "check_against_measurements": {"summary": "The valence offsets were compared with published measurements on 103 pairs, whatever face was measured, and the conduction offsets on 40, many of them derived from measured gaps. They were 0.91 and 0.93 eV off (root mean square). Half of the valence offsets were within 0.38 eV, but 19 missed by over 1 eV, and the worst by 3.9 eV. Sorted afterwards, those with a face that is said to be made neutral by a partly filled plane, or with a warning of a field, did no better than predicting no change, and those with a gap of over 6 eV were about 1.2 eV off. The work and the dipole are unchecked. About a fifth of the library was added after this comparison: most of its magnets, ordered alloys and semimetals, every crystal of over 24 atoms, and those with Pr, Nd or a noble gas.", "properties": {"valence offset": {"bar": "missed, with a mean error in a change of 0.92 eV, against a bar of 0.35 and 1.76 for predicting no change", "least_change_taken_as_resolved": "0.95 eV"}, "conduction offset": {"bar": "missed, with a mean error in a change of 0.70 eV, against a bar of 0.35 and 1.42 for predicting no change", "least_change_taken_as_resolved": "0.95 eV"}}}, "known_limit": "Our DFT code often warns that a k-mesh, which is shifted off Γ, lacks the crystal's symmetry. For 107 bulk crystals with that warning, the HSE06 gaps were within 0.1 eV of VASP's. Its effect on the slabs is untested.", "warnings": ["AlGa₃N₄ is a small ordered cell, which stands for a crystal whose mixed atoms are usually disordered. Its gap and band edges may differ from a random one's by a few tenths of an eV.", "Nothing tests how far the two crystals would react in time, or whether this interface could be grown. Other faces, endings or oxygen contents can give very different values."], "caution": "Some of these results are doubtful; see the notes after them.", "substrate": {"formula": "Bi2GeTe4", "space_group": "R-3m", "lattice_lengths_A": [4.333, 4.333, 42.277], "face": "(0001)", "cells_in_the_ending": 1, "outer_planes_before_relaxing": "Te, Bi at 1.7 Å", "on_the_relaxed_bare_face": "each element's outermost atom lies at a depth of 0.0 Å for Te, 1.7 Å for Bi and 5.5 Å for Ge", "hse06_gap_eV": 0.11, "r2scan_rvv10_gap_without_spin_orbit_coupling_eV": 0.88, "spin_orbit_coupling_included": true, "bare_ionisation_energy_eV": 5.12, "bare_electron_affinity_eV": 5.01}, "film": {"formula": "AlGa3N4", "space_group": "Cm", "lattice_lengths_A": [11.642, 3.161, 5.475], "face": "(010)", "cells_in_the_ending": 1, "outer_planes_before_relaxing": "AlGa₃N₄, AlGa₃N₄ at 1.6 Å", "on_the_relaxed_bare_face": "each element's outermost atom lies at a depth of 0.0 Å for N, 0.2 Å for Ga and 0.3 Å for Al", "note": "The lattice lengths are the unstrained crystal's, and the bare levels the strained film's.", "hse06_gap_eV": 3.73, "r2scan_rvv10_gap_without_spin_orbit_coupling_eV": 2.87, "spin_orbit_coupling_included": true, "bare_ionisation_energy_eV": 6.7, "bare_electron_affinity_eV": 2.97}, "fit": "2 cells of AlGa₃N₄(010) on 7 of Bi₂GeTe₄(0001), with [102] along [41-50], in 113.8 Å² and 290 atoms; the film is strained by +4.7% and −3.4% in the plane and −0.5% along its normal", "values": {"valence_offset_eV": -0.97, "conduction_offset_eV": 2.66, "work_of_separation_J_per_m2": 0.44, "shortest_distance_across_A": 2.88, "interface_dipole_eV": 0.62, "alignment": "straddling (type I), with the lower conduction edge in Bi₂GeTe₄ and the higher valence edge in Bi₂GeTe₄"}, "standard_errors": {}, "definitions": {"valence_offset_eV": "The film's valence edge less the substrate's.", "conduction_offset_eV": "The film's conduction edge less the substrate's.", "work_of_separation_J_per_m2": "The energy to part the interface into two relaxed slabs, with the film still strained.", "shortest_distance_across_A": "The shortest distance between an atom of the substrate and one of the film.", "interface_dipole_eV": "How far joining raises the film's levels against the substrate's, from where a common vacuum level puts them."}, "search": ["the learned potential PET-MAD, with D3's dispersion, relaxed 32 placings, and has a work of separation of 0.45 J/m² for this one", "Bi₂GeTe₄ ends, before relaxing and in one cell of its face, in Te, Bi at 1.7 Å", "AlGa₃N₄ ends, before relaxing and in one cell of its face, in AlGa₃N₄, AlGa₃N₄ at 1.6 Å", "AlGa₃N₄'s indices are on its ordered cell's axes, and its (010) is the (11-20) face of its parent wurtzite"], "other_endings": [], "bonding": "shortest distance across 2.88 Å (Ga–Te, the film's atom first); contacts within 1.17 times their covalent radii and 0.7 Å of both atoms' shortest: Ga–Te 2.6 per nm² at 2.88–2.99 Å, Al–Te 0.9 per nm² at 2.98 Å", "structure": {"cell_A": [[-2.166, 11.256, 0.0], [-8.665, -7.504, 0.0], [0.0, 0.0, 60.48]], "symbols": "Te Bi Te Ge Te Bi Te Te Bi Te Ge Te Bi Te Te Bi Te Ge Te Bi Te Te Bi Te Ge Te Bi Te Te Bi Te Ge Te Bi Te Te Bi Te Ge Te Bi Te Te Bi Te Ge Te Bi Te Te Bi Te Ge Te Bi Te Te Bi Te Ge Te Bi Te Te Bi Te Ge Te Bi Te Te Bi Te Ge Te Bi Te Te Bi Te Ge Te Bi Te Te Bi Te Ge Te Bi Te Te Bi Te Ge Te Bi Te Ga Ga Ga Al N N N N Ga Ga Ga Al N N N N Ga Ga Ga Al N N N N Ga Ga Ga Al N N N N Ga Ga Ga Al N N N N Ga Ga Ga Al N N N N Ga Ga Ga Al N N N N Ga Ga Ga Al N N N N Ga Ga Ga Al N N N N Ga Ga Ga Al N N N N Ga Ga Ga Al N N N N Ga Ga Ga Al N N N N Ga Ga Ga Al N N N N Ga Ga Ga Al N N N N Ga Ga Ga Al N N N N Ga Ga Ga Al N N N N Ga Ga Ga Al N N N N Ga Ga Ga Al N N N N Ga Ga Ga Al N N N N Ga Ga Ga Al N N N N Ga Ga Ga Al N N N N Ga Ga Ga Al N N N N Ga Ga Ga Al N N N N Ga Ga Ga Al N N N N", "substrate_atoms": 98, "positions_from_the_learned_potential_A": [[-4.33, -2.5, 7.77], [-8.66, 0.0, 9.51], [-6.5, -1.25, 11.62], [-4.33, -2.5, 13.26], [-8.67, -0.0, 14.91], [-6.5, -1.25, 17.0], [-4.33, -2.5, 18.74], [-4.33, -0.0, 21.87], [-6.5, -1.25, 23.61], [-4.33, -2.5, 25.7], [-6.5, -3.75, 27.35], [-6.51, -1.23, 29.06], [-4.4, -2.54, 31.08], [-6.47, -3.78, 32.97], [-6.5, 1.25, 7.77], [-10.83, 3.75, 9.51], [-8.66, 2.5, 11.62], [-6.5, 1.25, 13.26], [-10.83, 3.75, 14.91], [-8.67, 2.5, 17.0], [-6.5, 1.25, 18.74], [-6.5, 3.75, 21.87], [-8.67, 2.5, 23.61], [-6.5, 1.25, 25.7], [-8.67, -0.0, 27.35], [-8.63, 2.54, 28.97], [-6.56, 1.29, 31.22], [-8.65, -0.06, 32.9], [-2.16, 1.25, 7.77], [-6.49, 3.75, 9.51], [-4.33, 2.5, 11.62], [-2.17, 1.25, 13.26], [-6.5, 3.75, 14.91], [-4.33, 2.5, 17.0], [-2.17, 1.25, 18.74], [-2.17, 3.75, 21.87], [-4.33, 2.5, 23.61], [-2.17, 1.25, 25.7], [-4.33, -0.0, 27.35], [-4.36, 2.49, 28.95], [-2.14, 1.26, 31.01], [-4.27, 0.02, 32.75], [-4.33, 5.0, 7.77], [-6.49, -3.75, 9.51], [-6.5, 6.26, 11.62], [-4.33, 5.0, 13.26], [-6.5, -3.75, 14.91], [-6.5, 6.25, 17.0], [-4.33, 5.0, 18.74], [-4.33, 7.5, 21.87], [-6.5, 6.25, 23.61], [-4.33, 5.0, 25.7], [-6.5, 3.75, 27.35], [-6.55, 6.27, 28.98], [-4.32, 4.98, 31.01], [-6.55, 3.79, 33.0], [-8.66, 5.0, 7.77], [-2.16, 3.75, 9.51], [-8.66, -5.0, 11.62], [-8.67, 5.0, 13.26], [-2.17, 3.75, 14.91], [-8.67, -5.0, 17.0], [-8.67, 5.0, 18.74], [-6.5, -3.75, 21.87], [-8.67, -5.0, 23.61], [-8.67, 5.0, 25.7], [0.0, 0.0, 27.35], [-8.66, -4.97, 28.98], [-8.62, 5.02, 31.22], [-0.07, -0.03, 32.8], [-8.66, -2.5, 7.77], [-4.33, 7.51, 9.51], [-2.16, 6.26, 11.62], [-8.67, -2.5, 13.26], [-4.33, 7.5, 14.91], [-2.17, 6.25, 17.0], [-8.67, -2.5, 18.74], [-8.67, -0.0, 21.87], [-2.17, 6.25, 23.61], [-8.67, -2.5, 25.7], [-2.17, 3.75, 27.35], [-2.17, 6.22, 29.05], [-8.61, -2.55, 31.13], [-2.27, 3.7, 32.75], [-2.16, 8.76, 7.77], [-4.33, 0.0, 9.51], [-2.16, -1.25, 11.62], [-2.17, 8.76, 13.26], [-4.33, -0.0, 14.91], [-2.17, -1.25, 17.0], [-2.17, 8.76, 18.74], [-0.0, -0.0, 21.87], [-2.17, -1.25, 23.61], [-2.17, 8.76, 25.7], [-4.33, 7.5, 27.35], [-2.14, -1.3, 29.0], [-2.13, 8.74, 31.03], [-4.23, 7.48, 32.67], [-9.9, -0.77, 52.45], [-10.4, 2.1, 52.44], [-2.33, -0.78, 52.45], [-7.15, -1.67, 52.42], [-2.58, 7.96, 52.6], [-0.6, -0.16, 52.71], [-7.96, -3.27, 52.64], [-8.15, -0.22, 52.68], [-0.23, 0.92, 51.16], [-9.12, -3.51, 51.14], [-7.81, 0.9, 51.16], [-3.69, 7.75, 51.13], [-5.87, -1.4, 51.09], [-1.71, 5.45, 51.11], [-4.72, 6.14, 51.11], [-2.76, -2.09, 51.12], [-1.33, 6.54, 49.51], [-10.2, 2.13, 49.51], [-2.41, -0.98, 49.51], [-6.95, -1.62, 49.51], [-2.64, 7.98, 49.53], [-0.63, -0.16, 49.55], [-7.99, -3.24, 49.53], [-8.18, -0.2, 49.54], [-0.25, 0.9, 47.96], [-9.11, -3.51, 47.96], [-7.83, 0.89, 47.96], [-3.69, 7.76, 47.96], [-5.88, -1.41, 47.96], [-1.72, 5.46, 47.96], [-4.73, 6.14, 47.96], [-2.77, -2.08, 47.96], [-1.33, 6.53, 46.39], [-10.2, 2.12, 46.39], [-2.42, -0.99, 46.39], [-6.94, -1.62, 46.39], [-2.63, 7.97, 46.39], [-0.63, -0.17, 46.39], [-7.98, -3.24, 46.39], [-8.19, -0.2, 46.39], [-0.25, 0.9, 44.81], [-9.11, -3.51, 44.81], [-7.83, 0.89, 44.81], [-3.69, 7.76, 44.81], [-5.88, -1.41, 44.81], [-1.72, 5.46, 44.81], [-4.73, 6.14, 44.81], [-2.77, -2.08, 44.81], [-1.33, 6.53, 43.24], [-10.2, 2.12, 43.24], [-2.42, -0.99, 43.24], [-6.94, -1.62, 43.24], [-2.63, 7.97, 43.24], [-0.63, -0.17, 43.24], [-7.98, -3.24, 43.24], [-8.19, -0.2, 43.24], [-0.25, 0.9, 41.67], [-9.11, -3.51, 41.67], [-7.83, 0.89, 41.67], [-3.69, 7.76, 41.67], [-5.88, -1.41, 41.67], [-1.72, 5.46, 41.67], [-4.73, 6.14, 41.67], [-2.77, -2.08, 41.67], [-1.34, 6.54, 40.1], [-10.19, 2.13, 40.1], [-2.41, -0.99, 40.09], [-6.94, -1.62, 40.11], [-2.63, 7.98, 40.1], [-0.63, -0.17, 40.1], [-7.97, -3.24, 40.11], [-8.19, -0.21, 40.1], [-0.25, 0.91, 38.53], [-9.11, -3.5, 38.57], [-7.83, 0.9, 38.54], [-3.69, 7.76, 38.55], [-5.88, -1.4, 38.55], [-1.71, 5.46, 38.52], [-4.73, 6.14, 38.54], [-2.77, -2.07, 38.52], [-1.32, 6.56, 36.92], [-10.2, 2.13, 36.91], [-2.4, -0.97, 36.91], [-6.95, -1.61, 36.96], [-2.63, 7.99, 36.95], [-0.63, -0.17, 36.93], [-7.94, -3.24, 36.98], [-8.19, -0.21, 36.95], [-8.81, -6.46, 35.51], [-9.28, -3.52, 35.66], [-7.79, 1.04, 35.54], [-3.88, 7.71, 35.59], [-5.85, -1.4, 35.5], [-1.67, 5.48, 35.39], [-4.71, 6.1, 35.46], [-2.77, -2.1, 35.41], [-5.57, 2.98, 52.45], [-6.06, 5.85, 52.44], [-6.66, -4.53, 52.45], [-2.81, 2.08, 52.42], [-6.91, 4.21, 52.6], [-4.93, -3.91, 52.71], [-3.63, 0.49, 52.64], [-3.82, 3.53, 52.68], [-4.57, -2.83, 51.16], [-4.79, 0.24, 51.14], [-3.48, 4.65, 51.16], [-8.03, 4.0, 51.13], [-1.54, 2.35, 51.09], [-6.04, 1.7, 51.11], [-9.05, 2.39, 51.11], [-7.09, -5.84, 51.12], [-5.66, 2.78, 49.51], [-5.86, 5.88, 49.51], [-6.74, -4.73, 49.51], [-2.61, 2.13, 49.51], [-6.97, 4.23, 49.53], [-4.96, -3.91, 49.55], [-3.65, 0.51, 49.53], [-3.85, 3.56, 49.54], [-4.58, -2.85, 47.96], [-4.78, 0.24, 47.96], [-3.5, 4.64, 47.96], [-8.02, 4.01, 47.96], [-1.55, 2.35, 47.96], [-6.05, 1.7, 47.96], [-9.06, 2.39, 47.96], [-7.1, -5.83, 47.96], [-5.66, 2.78, 46.39], [-5.86, 5.87, 46.39], [-6.75, -4.74, 46.39], [-2.61, 2.13, 46.39], [-6.96, 4.22, 46.39], [-4.96, -3.92, 46.39], [-3.65, 0.51, 46.39], [-3.85, 3.55, 46.39], [-4.58, -2.85, 44.81], [-4.78, 0.24, 44.81], [-3.5, 4.64, 44.81], [-8.02, 4.01, 44.81], [-1.55, 2.35, 44.81], [-6.05, 1.7, 44.81], [-9.06, 2.39, 44.81], [-7.1, -5.83, 44.81], [-5.66, 2.78, 43.24], [-5.86, 5.87, 43.24], [-6.75, -4.74, 43.24], [-2.61, 2.13, 43.24], [-6.96, 4.22, 43.24], [-4.96, -3.92, 43.24], [-3.65, 0.51, 43.24], [-3.85, 3.55, 43.24], [-4.58, -2.85, 41.67], [-4.78, 0.24, 41.67], [-3.5, 4.64, 41.67], [-8.02, 4.01, 41.67], [-1.55, 2.35, 41.67], [-6.05, 1.7, 41.67], [-9.06, 2.39, 41.67], [-7.1, -5.83, 41.67], [-5.67, 2.78, 40.09], [-5.86, 5.87, 40.1], [-6.75, -4.74, 40.09], [-2.61, 2.13, 40.11], [-6.96, 4.23, 40.1], [-4.97, -3.93, 40.1], [-3.64, 0.51, 40.1], [-3.86, 3.54, 40.1], [-4.58, -2.84, 38.55], [-4.78, 0.25, 38.54], [-3.49, 4.64, 38.55], [-8.03, 4.0, 38.54], [-1.55, 2.35, 38.55], [-6.04, 1.71, 38.52], [-9.07, 2.38, 38.53], [-7.1, -5.83, 38.52], [-5.66, 2.78, 36.91], [-5.87, 5.86, 36.94], [-6.73, -4.74, 36.91], [-2.59, 2.12, 36.94], [-6.94, 4.22, 36.97], [-4.96, -3.94, 36.96], [-3.63, 0.52, 36.94], [-3.84, 3.53, 36.94], [-4.52, -2.66, 35.62], [-4.93, 0.24, 35.53], [-3.41, 4.82, 35.59], [-8.13, 3.97, 35.54], [-1.46, 2.35, 35.49], [-6.04, 1.71, 35.38], [-9.03, 2.4, 35.44], [-7.05, -5.85, 35.4]], "relaxed_positions_A": [[-4.33, -2.5, 7.77], [-8.66, 0.0, 9.51], [-6.5, -1.25, 11.62], [-4.33, -2.5, 13.26], [-8.67, 0.0, 14.91], [-6.5, -1.25, 17.0], [-4.33, -2.5, 18.74], [-4.33, 0.0, 21.87], [-6.5, -1.25, 23.61], [-4.33, -2.5, 25.7], [-6.5, -3.75, 27.35], [-6.51, -1.23, 29.05], [-4.4, -2.53, 31.07], [-6.47, -3.79, 32.96], [-6.5, 1.25, 7.77], [-10.83, 3.75, 9.51], [-8.66, 2.5, 11.62], [-6.5, 1.25, 13.26], [-10.83, 3.75, 14.91], [-8.67, 2.5, 17.0], [-6.5, 1.25, 18.74], [-6.5, 3.75, 21.87], [-8.67, 2.5, 23.61], [-6.5, 1.25, 25.7], [-8.67, 0.0, 27.35], [-8.62, 2.52, 28.98], [-6.55, 1.28, 31.23], [-8.67, -0.06, 32.9], [-2.16, 1.25, 7.77], [-6.49, 3.75, 9.51], [-4.33, 2.5, 11.62], [-2.17, 1.25, 13.26], [-6.5, 3.75, 14.91], [-4.33, 2.5, 17.0], [-2.17, 1.25, 18.74], [-2.17, 3.75, 21.87], [-4.33, 2.5, 23.61], [-2.17, 1.25, 25.7], [-4.33, 0.0, 27.35], [-4.36, 2.48, 28.96], [-2.14, 1.26, 31.01], [-4.25, 0.02, 32.76], [-4.33, 5.0, 7.77], [-6.49, -3.75, 9.51], [-6.5, 6.26, 11.62], [-4.33, 5.0, 13.26], [-6.5, -3.75, 14.91], [-6.5, 6.25, 17.0], [-4.33, 5.0, 18.74], [-4.33, 7.5, 21.87], [-6.5, 6.25, 23.61], [-4.33, 5.0, 25.7], [-6.5, 3.75, 27.35], [-6.55, 6.27, 28.99], [-4.31, 4.98, 31.0], [-6.53, 3.8, 32.98], [-8.66, 5.0, 7.77], [-2.16, 3.75, 9.51], [-8.66, -5.0, 11.62], [-8.67, 5.0, 13.26], [-2.17, 3.75, 14.91], [-8.67, -5.0, 17.0], [-8.67, 5.0, 18.74], [-6.5, -3.75, 21.87], [-8.67, -5.0, 23.61], [-8.67, 5.0, 25.7], [0.0, 0.0, 27.35], [-8.66, -4.98, 28.98], [-8.63, 5.02, 31.21], [-0.07, -0.03, 32.81], [-8.66, -2.5, 7.77], [-4.33, 7.51, 9.51], [-2.16, 6.26, 11.62], [-8.67, -2.5, 13.26], [-4.33, 7.5, 14.91], [-2.17, 6.25, 17.0], [-8.67, -2.5, 18.74], [-8.67, 0.0, 21.87], [-2.17, 6.25, 23.61], [-8.67, -2.5, 25.7], [-2.17, 3.75, 27.35], [-2.16, 6.23, 29.03], [-8.61, -2.54, 31.12], [-2.27, 3.7, 32.75], [-2.16, 8.76, 7.77], [-4.33, 0.0, 9.51], [-2.16, -1.25, 11.62], [-2.17, 8.76, 13.26], [-4.33, 0.0, 14.91], [-2.17, -1.25, 17.0], [-2.17, 8.76, 18.74], [0.0, 0.0, 21.87], [-2.17, -1.25, 23.61], [-2.17, 8.76, 25.7], [-4.33, 7.5, 27.35], [-2.15, -1.29, 28.99], [-2.14, 8.75, 31.0], [-4.25, 7.48, 32.66], [-9.9, -0.76, 52.47], [-10.4, 2.1, 52.46], [-2.33, -0.78, 52.46], [-7.15, -1.66, 52.44], [-2.58, 7.97, 52.62], [-0.6, -0.16, 52.72], [-7.96, -3.26, 52.66], [-8.15, -0.22, 52.69], [-0.24, 0.92, 51.17], [-9.12, -3.51, 51.16], [-7.82, 0.91, 51.17], [-3.69, 7.75, 51.14], [-5.87, -1.4, 51.11], [-1.71, 5.45, 51.13], [-4.72, 6.15, 51.12], [-2.76, -2.08, 51.13], [-1.33, 6.54, 49.52], [-10.2, 2.13, 49.52], [-2.41, -0.97, 49.52], [-6.95, -1.62, 49.52], [-2.64, 7.98, 49.54], [-0.63, -0.16, 49.56], [-7.99, -3.24, 49.54], [-8.19, -0.19, 49.55], [-0.25, 0.91, 47.97], [-9.11, -3.5, 47.97], [-7.83, 0.89, 47.97], [-3.69, 7.76, 47.98], [-5.88, -1.4, 47.97], [-1.72, 5.46, 47.97], [-4.73, 6.14, 47.97], [-2.77, -2.08, 47.97], [-1.33, 6.53, 46.4], [-10.2, 2.13, 46.4], [-2.42, -0.98, 46.4], [-6.94, -1.62, 46.4], [-2.63, 7.98, 46.4], [-0.63, -0.17, 46.4], [-7.98, -3.24, 46.4], [-8.19, -0.2, 46.4], [-0.25, 0.91, 44.83], [-9.11, -3.5, 44.83], [-7.83, 0.89, 44.83], [-3.69, 7.76, 44.83], [-5.88, -1.4, 44.83], [-1.72, 5.46, 44.83], [-4.73, 6.14, 44.83], [-2.77, -2.08, 44.83], [-1.33, 6.53, 43.25], [-10.2, 2.13, 43.25], [-2.42, -0.98, 43.25], [-6.94, -1.62, 43.26], [-2.63, 7.98, 43.26], [-0.63, -0.17, 43.25], [-7.98, -3.24, 43.26], [-8.19, -0.2, 43.25], [-0.25, 0.91, 41.68], [-9.11, -3.5, 41.68], [-7.83, 0.89, 41.68], [-3.69, 7.76, 41.68], [-5.88, -1.4, 41.68], [-1.72, 5.46, 41.68], [-4.73, 6.14, 41.68], [-2.77, -2.08, 41.68], [-1.34, 6.54, 40.11], [-10.19, 2.14, 40.11], [-2.41, -0.98, 40.11], [-6.94, -1.61, 40.12], [-2.63, 7.99, 40.12], [-0.63, -0.17, 40.11], [-7.97, -3.24, 40.12], [-8.19, -0.21, 40.11], [-0.25, 0.91, 38.54], [-9.11, -3.5, 38.58], [-7.83, 0.9, 38.55], [-3.7, 7.77, 38.56], [-5.88, -1.39, 38.56], [-1.71, 5.47, 38.53], [-4.73, 6.14, 38.56], [-2.77, -2.07, 38.54], [-1.32, 6.56, 36.93], [-10.2, 2.13, 36.92], [-2.4, -0.97, 36.91], [-6.95, -1.61, 36.97], [-2.62, 7.99, 36.97], [-0.63, -0.17, 36.94], [-7.94, -3.23, 36.99], [-8.19, -0.2, 36.96], [-8.81, -6.46, 35.52], [-9.27, -3.51, 35.66], [-7.78, 1.04, 35.54], [-3.89, 7.71, 35.62], [-5.84, -1.4, 35.5], [-1.67, 5.48, 35.39], [-4.71, 6.1, 35.47], [-2.77, -2.11, 35.42], [-5.57, 2.99, 52.47], [-6.07, 5.86, 52.46], [-6.66, -4.53, 52.46], [-2.81, 2.09, 52.44], [-6.92, 4.22, 52.62], [-4.93, -3.91, 52.72], [-3.63, 0.49, 52.66], [-3.82, 3.54, 52.69], [-4.57, -2.83, 51.17], [-4.79, 0.24, 51.16], [-3.48, 4.66, 51.17], [-8.03, 4.0, 51.14], [-1.54, 2.35, 51.11], [-6.04, 1.7, 51.13], [-9.05, 2.39, 51.12], [-7.09, -5.84, 51.13], [-5.66, 2.79, 49.52], [-5.87, 5.88, 49.52], [-6.75, -4.73, 49.52], [-2.62, 2.14, 49.52], [-6.97, 4.23, 49.54], [-4.96, -3.91, 49.56], [-3.65, 0.51, 49.54], [-3.85, 3.56, 49.55], [-4.58, -2.85, 47.97], [-4.78, 0.25, 47.97], [-3.5, 4.65, 47.97], [-8.02, 4.01, 47.98], [-1.55, 2.35, 47.97], [-6.05, 1.71, 47.97], [-9.07, 2.39, 47.97], [-7.1, -5.83, 47.97], [-5.66, 2.78, 46.4], [-5.87, 5.88, 46.4], [-6.75, -4.73, 46.4], [-2.61, 2.14, 46.4], [-6.96, 4.23, 46.4], [-4.97, -3.92, 46.4], [-3.65, 0.51, 46.4], [-3.85, 3.55, 46.4], [-4.58, -2.85, 44.83], [-4.78, 0.25, 44.83], [-3.5, 4.65, 44.83], [-8.02, 4.01, 44.83], [-1.55, 2.35, 44.83], [-6.05, 1.71, 44.83], [-9.07, 2.39, 44.83], [-7.1, -5.83, 44.83], [-5.66, 2.78, 43.25], [-5.87, 5.88, 43.25], [-6.75, -4.73, 43.25], [-2.61, 2.14, 43.26], [-6.96, 4.23, 43.26], [-4.97, -3.92, 43.25], [-3.65, 0.51, 43.26], [-3.85, 3.55, 43.25], [-4.58, -2.85, 41.68], [-4.78, 0.25, 41.68], [-3.5, 4.65, 41.68], [-8.02, 4.01, 41.68], [-1.55, 2.35, 41.68], [-6.05, 1.71, 41.68], [-9.07, 2.39, 41.68], [-7.1, -5.83, 41.68], [-5.67, 2.78, 40.1], [-5.86, 5.88, 40.11], [-6.75, -4.74, 40.11], [-2.61, 2.13, 40.12], [-6.96, 4.23, 40.11], [-4.97, -3.93, 40.11], [-3.64, 0.51, 40.11], [-3.86, 3.54, 40.11], [-4.58, -2.84, 38.56], [-4.78, 0.26, 38.55], [-3.5, 4.65, 38.56], [-8.03, 4.01, 38.55], [-1.55, 2.36, 38.56], [-6.04, 1.71, 38.53], [-9.07, 2.39, 38.54], [-7.11, -5.83, 38.54], [-5.66, 2.78, 36.92], [-5.87, 5.86, 36.96], [-6.73, -4.74, 36.93], [-2.6, 2.12, 36.95], [-6.95, 4.22, 36.98], [-4.96, -3.94, 36.97], [-3.63, 0.52, 36.95], [-3.84, 3.53, 36.95], [-4.53, -2.66, 35.62], [-4.93, 0.24, 35.54], [-3.41, 4.81, 35.6], [-8.14, 3.97, 35.56], [-1.45, 2.36, 35.5], [-6.04, 1.71, 35.38], [-9.04, 2.39, 35.44], [-7.05, -5.85, 35.41]], "largest_force_eV_per_A": 0.025}, "notes_on_the_results": {"warnings": ["Spin–orbit coupling may close or invert Bi₂GeTe₄'s gap, so its edges may be out by a few tenths of an eV.", "The comparison with measurements had no search of the whole zone, and took every spin–orbit shift from r²SCAN, so it doesn't test how the edges of Bi₂GeTe₄ are found here."]}, "run_times": ["structure search with the learned potential PET-MAD and D3 (290 atoms): 492 s on 16 vCPUs (AMD EPYC).", "r²SCAN+rVV10 potentials and edges of a bulk crystal in our DFT code, 2 runs (7 to 8 atoms): 7 to 8 s each on 16 vCPUs (AMD EPYC, Intel Xeon).", "HSE06 band edges of a bulk crystal in our DFT code, 2 runs (7 to 8 atoms): 14 s each on 16 vCPUs (AMD EPYC, Intel Xeon).", "r²SCAN+rVV10 relaxation of a slab in our DFT code, 3 runs (98 to 290 atoms): 94 to 1,086 s each on 16 vCPUs (AMD EPYC, Intel Xeon).", "r²SCAN+rVV10 single point of a slab in our DFT code, 3 runs (98 to 290 atoms): 58 to 846 s each on 16 vCPUs (AMD EPYC, Intel Xeon).", "HSE06 band edges of Bi₂GeTe₄, at listed points and over the zone, in our DFT code (7 atoms): 21 s on 16 vCPUs (Intel Xeon).", "HSE06 band edges of Bi₂GeTe₄ over the zone, without and with spin–orbit coupling, each started from r²SCAN, in our DFT code (7 atoms): 93 s on 16 vCPUs (Intel Xeon).", "HSE06 band edges of AlGa₃N₄, at listed points and over the zone, in our DFT code (8 atoms): 19 s on 16 vCPUs (AMD EPYC)."]}